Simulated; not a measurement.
{"formula": "FrLuMnSe3", "space_group": "Cmcm", "property": "effective masses", "method": {"name": "r²SCAN+rVV10 without spin–orbit coupling or phonons, as the bare bands' conductivity masses, averaged over each edge's carriers at 300 K", "program": "The DFT code and BoltzTraP2 26.3.1"}, "notes": ["A carrier's mass is the harmonic mean over directions.", "The distance to the next band is the least at one k-point, among the states within 0.1 eV of the edge.", "The masses are averaged over magnetic domains.", "Spin–orbit coupling on its heavy atoms can change the masses markedly.", "The moments are held in their order, which a real crystal may have lost at 300 K. Another order, even of nearly the same energy, can halve or double a heavy mass.", "The remaining notes are on the crystal's structure and ground state.", "Nearly all the compounds of Fr from which the hull is built are copies of like elements' compounds, so a missing competing phase is likelier than usual.", "Without a U, the gap in r²SCAN+rVV10 of a compound with moments on an open d shell can be several times too narrow.", "r²SCAN+rVV10 can choose the wrong magnetic order, or give one to a crystal that really has none."], "caution": "Some of these results are doubtful; see the notes after them.", "values": {"electron_mass_mₑ": 2.1, "electron_masses_by_direction_mₑ": {"along c": 1.2, "along a": 1.9, "along b": 32}, "electron_density_of_states_mass_mₑ": 5.0, "effective_density_of_conduction_states_at_300_K_per_cm3": 2.8e+20, "distance_to_the_next_conduction_band_of_its_spin_eV": 0.01, "hole_mass_mₑ": 3.6, "hole_masses_by_direction_mₑ": {"along b": 2.1, "along c": 5.0, "along a": 6.3}, "hole_density_of_states_mass_mₑ": 6.1, "effective_density_of_valence_states_at_300_K_per_cm3": 3.8e+20, "distance_to_the_next_valence_band_of_its_spin_eV": 0.0}, "structure": {"cell": {"a": 4.109, "b": 16.135, "c": 10.84}, "sites": [["Fr", "4c", 0, 0.2598, 0.25], ["Lu", "4a", 0, 0, 0], ["Mn", "4c", 0, 0.5407, 0.25], ["Se", "4c", 0, 0.9487, 0.25], ["Se", "8f", 0, 0.3847, 0.5503]], "relaxed_in": "r²SCAN+rVV10", "starting_structure": "a guess, made by putting other elements into another crystal's structure, with its cell estimated from like compounds, by learned potentials and a fit to DFT's volumes"}, "ground_state": {"method": "r²SCAN+rVV10", "program": "dft", "energy_above_hull_meV_per_atom": 0, "magnetic_order": "antiferromagnetic"}, "notes_on_the_results": {"notes": ["The magnetic cell is twice as large as the crystal's primitive cell. That folds the bands, so the next band can be the same one, brought from another wavevector."], "on_the_method": {"known_error": "We have no test on magnets or on bands as narrow as its holes', whose masses depend strongly on the functional, and whose real carriers often hop as small polarons."}}, "run_times": {"this_property": ["r²SCAN+rVV10 single point with band energies, 9 runs (24 atoms, 60 k-points, spin-polarised): from 3.4 min (bands at 160 k-points) to 16 min (bands at 254 k-points) on 16 vCPUs, summing to 87 min.", "BoltzTraP2, band interpolation and Boltzmann transport (24 atoms, 24 bands, 684 irreducible k-points): 18 s on 4 vCPUs (AMD EPYC).", "Together these used 23 vCPU-hours."]}}